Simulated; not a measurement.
{"series": "The (31-42) twin boundary in WC type crystals", "what_changes": "the crystal", "about": "These values are gathered from the members' own records, and the series may have further members that aren't given here. A pair of members is compared in the methods that have both. The methods disagree on it if two put it in opposite orders, each by more than any stated margin, and it's otherwise too close to tell if one is within that margin. Signs are counted likewise. A percentage is null where the mean size is within the margin. Agreement between methods doesn't show that they're right.", "quantities": [{"quantity": "the boundary's energy, in J/m²", "methods_and_checks": ["DFT at 0 K in the DFT code, on the lowest form that a search with potentials found, but for any that was set aside. r²SCAN relaxed it, and PBEsol and RPBE are single points, scaled to their own bulk volumes. The boundary has the crystal's own composition. The parted faces keep the boundary's repeat, with no larger reconstruction, and may keep part of the boundary. A larger repeat or a further search may find a weaker cut. Our energies of conducting compounds' boundaries have no lab check, as we found no usable measurement."], "members": [{"member": "MoP", "r²SCAN": 1.9, "PBEsol": 1.932, "RPBE": 1.719}, {"member": "TaN", "note": "Few or none of the search's random starts led straight to this form, so a lower one may well exist. ", "r²SCAN": 3.222, "PBEsol": 3.235, "RPBE": 2.699}, {"member": "WC", "r²SCAN": 3.815, "PBEsol": 3.833, "RPBE": 3.54}], "agreement": {"margin": 0.02, "all methods": {"on_each_member's_sign": {"agree": 3, "disagree": 0}, "on_each_pair's_order": {"agree": 3, "disagree": 0}}, "PBEsol against r²SCAN": {"on_each_member's_sign": {"agree": 3, "disagree": 0}, "on_each_pair's_order": {"agree": 3, "disagree": 0}, "mean_difference": 0.021, "mean_absolute_difference_as_percent_of_the_mean_size": 0.7, "mean_absolute_difference_in_changes_between_members_as_percent_of_their_mean_size": 1.0}, "RPBE against r²SCAN": {"on_each_member's_sign": {"agree": 3, "disagree": 0}, "on_each_pair's_order": {"agree": 3, "disagree": 0}, "mean_difference": -0.326, "mean_absolute_difference_as_percent_of_the_mean_size": 11.0, "mean_absolute_difference_in_changes_between_members_as_percent_of_their_mean_size": 17.9}}}, {"quantity": "the work of separation, in J/m²", "methods_and_checks": ["DFT at 0 K in the DFT code, on the lowest form that a search with potentials found, but for any that was set aside. r²SCAN relaxed it, and PBEsol and RPBE are single points, scaled to their own bulk volumes. The boundary has the crystal's own composition. The parted faces keep the boundary's repeat, with no larger reconstruction, and may keep part of the boundary. A larger repeat or a further search may find a weaker cut. Our energies of conducting compounds' boundaries have no lab check, as we found no usable measurement."], "members": [{"member": "MoP", "r²SCAN": 2.82, "PBEsol": 3.18, "RPBE": 2.28}, {"member": "TaN", "note": "Few or none of the search's random starts led straight to this form, so a lower one may well exist. ", "r²SCAN": 3.81, "PBEsol": 4.06, "RPBE": 2.96}, {"member": "WC", "r²SCAN": 4.68, "PBEsol": 4.99, "RPBE": 3.88}], "agreement": {"margin": 0.04, "all methods": {"on_each_member's_sign": {"agree": 3, "disagree": 0}, "on_each_pair's_order": {"agree": 3, "disagree": 0}}, "PBEsol against r²SCAN": {"on_each_member's_sign": {"agree": 3, "disagree": 0}, "on_each_pair's_order": {"agree": 3, "disagree": 0}, "mean_difference": 0.307, "mean_absolute_difference_as_percent_of_the_mean_size": 8.1, "mean_absolute_difference_in_changes_between_members_as_percent_of_their_mean_size": 5.9}, "RPBE against r²SCAN": {"on_each_member's_sign": {"agree": 3, "disagree": 0}, "on_each_pair's_order": {"agree": 3, "disagree": 0}, "mean_difference": -0.73, "mean_absolute_difference_as_percent_of_the_mean_size": 19.4, "mean_absolute_difference_in_changes_between_members_as_percent_of_their_mean_size": 16.7}}}, {"quantity": "the excess volume, in Å³/Å²", "methods_and_checks": ["DFT at 0 K in the DFT code, on the lowest form that a search with potentials found, but for any that was set aside. r²SCAN relaxed it, and PBEsol and RPBE are single points, scaled to their own bulk volumes. The boundary has the crystal's own composition. The parted faces keep the boundary's repeat, with no larger reconstruction, and may keep part of the boundary. A larger repeat or a further search may find a weaker cut. Our energies of conducting compounds' boundaries have no lab check, as we found no usable measurement."], "members": [{"member": "MoP", "r²SCAN": 0.28}, {"member": "TaN", "note": "Few or none of the search's random starts led straight to this form, so a lower one may well exist. ", "r²SCAN": 0.65}, {"member": "WC", "r²SCAN": 0.18}]}]}